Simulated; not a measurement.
{"subject": "Diffusion of As along the Σ11 (113)[1-10] symmetric tilt boundary of Ir (fcc)", "series": ["Solutes and the host's own atoms diffusing along the Σ11 (113)[1-10] symmetric tilt boundary of Ir (fcc), in which the moving element changes", "Diffusion of As along grain boundaries of Ir (fcc), in which the boundary changes", "Diffusion of As along the Σ11 (113)[1-10] symmetric tilt boundary of metals, in which the host changes"], "method": "Plane-wave PAW r²SCAN, at a cutoff of 570 eV, with no spin–orbit coupling, zero-point energy, tunnelling or entropy. The periodic cell has 154 sites and one defect, 9.0 Å from its images. Its size is fixed, as are the atoms at its second boundary, 12.9 Å away. The perfect crystal's cell has 108 sites, and meshes that are about as dense. A learned potential proposed the defect's forms and the hops between them, some of several atoms at once, within about 4.5 Å of the boundary. An optimiser of ours then relaxed on r²SCAN's forces the forms that might be lowest, and the forms and saddles of the lowest routes, aiming at 0.03 eV/Å, on 4 k-points and with a Gaussian smearing of 0.25 eV. Those runs had no spin. It passed by those of the host's hops that the potential, corrected by the case's DFT results, put about 0.3 eV or more under their route's top. Hops in which atoms pass from site to site in a ring round the cell were left out. Each relaxed hop was traced from end to end, in steps that move no atom by more than about 1 Å, so a short one may have no points but its ends and its top. No frequencies were calculated. Each energy is a single point on 28 k-points, with a search for lower electronic states, extrapolated from a smearing of 0.15 eV. There the program solves a few k-points and interpolates to the rest, and the search's trials take a coarser mesh. The other methods are such single points on r²SCAN's deciding structures, on 28 k-points, scaled to their own volume of Ir: PBEsol (330 eV, lengths × 0.9959) and RPBE (330 eV, lengths × 1.011). Lengths, charges and moments are r²SCAN's. A route is a chain of hops that carries As on without end, at least partly along the named direction, and its migration barrier is its highest point over that defect's lowest form. A guest and its vacancy or extra atom travel together, within about half the cell's width, so routes on which they part are left out. Each activation energy counts from the lowest state in its own cell, so where the boundary binds the mover it can have a higher one than the crystal and still carry more. An activation energy adds the cost of forming that defect from the lowest state of As in the same cell, with the host's atoms taken from or given to the perfect crystal.", "known_errors": "In random cases without a gap, a second search, twice as hard and on another potential, changed the easiest direction's value by 0.03 eV on average (2% of the mean value), and by over 0.1 eV in 4 of 32, and the other direction's by 0.02 eV on average (1% of the mean value), and by over 0.1 eV in 3 of 32. In tests, mostly of metals' grain boundaries, a new search in a cell of about twice the area changed the easiest direction's value by 0.15 eV on average (8% of the mean value), and by over 0.1 eV in 7 of 12, and the other direction's by 0.13 eV on average (6% of the mean value), and by over 0.1 eV in 3 of 11. One ordered boundary or interface at 0 K isn't a real one, which is more disordered and has many routes.", "lab_check": "This sort missed its lab check, of activation energies in metals. Differences between guests in one metal were off by 0.41 eV, or 148% of their measured size. Differences between metals' self-diffusion were off by 0.50 eV, or 54% of their measured size. Most guests' measurements are of the triple product, which includes segregation, and were compared with the route's top over the guest in the perfect crystal. The median of three of our higher-energy boundaries stood for a polycrystal. Each was taken in its easiest direction, though a real polycrystal needs the harder ones too.", "clean_boundary": {"method": "r²SCAN", "crystal": "fcc", "sigma": 11, "disorientation_deg": 50.48, "energy_J_m2": 0.605, "excess_volume_A": 0.13, "work_of_separation_J_m2": 5.66, "roomiest_hole_radius_A": 2.08, "roomiest_hole_radius_in_the_bulk_A": 1.92, "repeat_in_coincidence_cells": 1, "found_by": "A search of 2,755 trials on interatomic potentials, ranked by the learned PET-MAD, varied the grains' slide, the boundary's number of atoms and its repeat, at the crystal's composition. r²SCAN relaxed the lowest candidates, and this is the lowest of those that ended soundly, or the simplest that ties with it."}, "doubts": ["Some of these results are doubtful; see the notes after them."], "in_the_perfect_crystal": [{"defect": "As on a site", "searched": {"PET-MAD": {"starts": 5, "forms": 1}, "r²SCAN": {"forms": 1}}, "forms": [{"form": "A", "As": {"neighbours_A": {"Ir": [2.73, 2.73, 2.73, 2.73, 2.73, 2.73, 2.73, 2.74, 2.74, 2.74, 2.74, 2.74]}, "next_atom_beyond_those_A": 3.83, "Voronoi_volume_A3": 14.5, "from_the_nearest_Ir_site_A": 0.01, "Bader_charge_e": 0.35}, "over_the_lowest_form_eV": {"r²SCAN": 0.0}}], "lowest_form_over_the_lowest_state_of_As_here_eV": {"r²SCAN": 0.0, "PBEsol": 0.0, "RPBE": 0.0}}, {"defect": "As in place of Ir, with one Ir vacancy", "searched": {"PET-MAD": {"starts": 20, "forms": 4, "paths": 8}, "r²SCAN": {"forms": 1, "paths": 2}}, "forms": [{"form": "A", "As": {"neighbours_A": {"Ir": [2.5, 2.5, 2.5, 2.5]}, "next_atom_beyond_those_A": 2.78, "Voronoi_volume_A3": 16.5, "from_the_nearest_Ir_site_A": 0.54, "Bader_charge_e": 0.37}, "emptiest_Ir_site_before_it_was_emptied": {"neighbours_A": {"Ir": [2.72, 2.72, 2.72, 2.72, 2.72, 2.72, 2.72, 2.72, 2.72, 2.72, 2.72, 2.72]}, "next_atom_beyond_those_A": 3.84, "Voronoi_volume_A3": 14.2}, "nearest_atom_to_that_site_now_A": 2.18, "As_to_that_A": 2.18, "over_the_lowest_form_eV": {"r²SCAN": 0.0}}], "lowest_form_over_the_lowest_state_of_As_here_eV": {"r²SCAN": 1.03, "PBEsol": 1.32, "RPBE": 1.01}, "main_hops": [{"hop": 1, "between_forms": ["A", "A"], "atoms_that_move_A": [["As", 1.64]], "As_at_the_top": {"neighbours_A": {"Ir": [2.39, 2.39, 2.39, 2.39]}, "next_atom_beyond_those_A": 2.93, "Voronoi_volume_A3": 17.3, "Bader_charge_e": 0.47}, "top_over_its_two_ends_eV": {"r²SCAN": [0.01, 0.01]}, "top_over_the_lowest_form_eV": {"r²SCAN": 0.01}}, {"hop": 2, "between_forms": ["A", "A"], "atoms_that_move_A": [["Ir", 2.71]], "Ir_at_the_top": {"neighbours_A": {"As": [2.32], "Ir": [2.51, 2.52, 2.7, 2.71, 2.72]}, "next_atom_beyond_those_A": 3.32, "Voronoi_volume_A3": 17.9, "Bader_charge_e": -0.0}, "top_over_its_two_ends_eV": {"r²SCAN": [1.95, 1.95]}, "top_over_the_lowest_form_eV": {"r²SCAN": 1.95}}], "lowest_route_in_any_direction": {"hops_in_a_repeat": 4, "repeat_A": 2.72, "highest_hop": 2, "migration_barrier_eV": {"r²SCAN": 1.95, "PBEsol": 2.11, "RPBE": 1.87}}}, {"defect": "As as an interstitial, or on a site beside an interstitial Ir atom", "not_calculated": "The learned potential put this defect's forms, and any routes that it found, over 1 eV above another's."}], "at_the_boundary": [{"defect": "As on a site", "searched": {"PET-MAD": {"starts": 20, "forms": 4}, "r²SCAN": {"forms": 2}}, "forms": [{"form": "A", "As": {"height_A": 1.29, "neighbours_A": {"Ir": [2.48, 2.63, 2.64, 2.69, 2.71, 2.71, 2.73, 2.75, 2.82, 2.86, 2.87]}, "next_atom_beyond_those_A": 3.74, "Voronoi_volume_A3": 14.7, "from_the_nearest_Ir_site_A": 0.05, "Bader_charge_e": 0.34}, "over_the_lowest_form_eV": {"r²SCAN": 0.0}}], "lowest_form_over_the_lowest_state_of_As_here_eV": {"r²SCAN": 0.0, "PBEsol": 0.0, "RPBE": 0.0}}, {"defect": "As in place of Ir, with one Ir vacancy", "searched": {"PET-MAD": {"starts": 103, "forms": 81, "paths": 439}, "r²SCAN": {"forms": 8, "paths": 7, "further_tops_looked_at": 15}}, "forms": [{"form": "A", "As": {"height_A": 0.89, "neighbours_A": {"Ir": [2.39, 2.45, 2.46, 2.47, 2.67, 2.86, 2.86]}, "next_atom_beyond_those_A": 3.29, "Voronoi_volume_A3": 17.1, "from_the_nearest_Ir_site_A": 1.43, "Bader_charge_e": 0.38}, "emptiest_Ir_site_before_it_was_emptied": {"height_A": 1.29, "neighbours_A": {"Ir": [2.58, 2.67, 2.67, 2.67, 2.67, 2.68, 2.72, 2.72, 2.76, 2.76, 2.8]}, "next_atom_beyond_those_A": 3.75, "Voronoi_volume_A3": 14.6}, "nearest_atom_to_that_site_now_A": 1.43, "As_to_that_A": 1.43, "over_the_lowest_form_eV": {"r²SCAN": 0.0}}, {"form": "B", "As": {"height_A": 0.0, "neighbours_A": {"Ir": [2.45, 2.47, 2.58, 2.58, 2.58]}, "next_atom_beyond_those_A": 3.22, "Voronoi_volume_A3": 18.3, "from_the_nearest_Ir_site_A": 1.35, "Bader_charge_e": 0.42}, "emptiest_Ir_site_before_it_was_emptied": {"height_A": 1.29, "neighbours_A": {"Ir": [2.58, 2.67, 2.67, 2.67, 2.67, 2.68, 2.72, 2.72, 2.76, 2.76, 2.8]}, "next_atom_beyond_those_A": 3.75, "Voronoi_volume_A3": 14.6}, "nearest_atom_to_that_site_now_A": 1.36, "As_to_that_A": 1.36, "over_the_lowest_form_eV": {"r²SCAN": 0.15}}, {"form": "C", "As": {"height_A": 0.55, "neighbours_A": {"Ir": [2.33, 2.35, 2.51, 2.57, 2.7]}, "next_atom_beyond_those_A": 3.15, "Voronoi_volume_A3": 18.2, "from_the_nearest_Ir_site_A": 1.36, "Bader_charge_e": 0.42}, "emptiest_Ir_site_before_it_was_emptied": {"height_A": 1.29, "neighbours_A": {"Ir": [2.58, 2.67, 2.67, 2.67, 2.67, 2.68, 2.72, 2.72, 2.76, 2.76, 2.8]}, "next_atom_beyond_those_A": 3.75, "Voronoi_volume_A3": 14.6}, "nearest_atom_to_that_site_now_A": 1.55, "As_to_that_A": 1.55, "over_the_lowest_form_eV": {"r²SCAN": 0.5}}, {"form": "D", "As": {"height_A": 1.27, "neighbours_A": {"Ir": [2.46, 2.64, 2.65, 2.66, 2.67, 2.69, 2.76, 2.81, 2.83, 2.83, 2.86]}, "next_atom_beyond_those_A": 3.75, "Voronoi_volume_A3": 14.6, "from_the_nearest_Ir_site_A": 0.08, "Bader_charge_e": 0.33}, "emptiest_Ir_site_before_it_was_emptied": {"height_A": 1.29, "neighbours_A": {"Ir": [2.58, 2.67, 2.67, 2.67, 2.67, 2.68, 2.72, 2.72, 2.76, 2.76, 2.8]}, "next_atom_beyond_those_A": 3.75, "Voronoi_volume_A3": 14.6}, "nearest_atom_to_that_site_now_A": 2.49, "As_to_that_A": 3.68, "over_the_lowest_form_eV": {"r²SCAN": 0.78}}, {"form": "E", "As": {"height_A": 0.53, "neighbours_A": {"Ir": [2.41, 2.45, 2.53, 2.6, 2.84, 3.01]}, "next_atom_beyond_those_A": 3.04, "Voronoi_volume_A3": 17.6, "from_the_nearest_Ir_site_A": 0.72, "Bader_charge_e": 0.37}, "emptiest_Ir_site_before_it_was_emptied": {"height_A": 2.34, "neighbours_A": {"Ir": [2.67, 2.67, 2.68, 2.72, 2.72, 2.74, 2.74, 2.74, 2.74, 2.74, 2.75, 2.75]}, "next_atom_beyond_those_A": 3.82, "Voronoi_volume_A3": 14.3}, "nearest_atom_to_that_site_now_A": 2.06, "As_to_that_A": 2.06, "over_the_lowest_form_eV": {"r²SCAN": 0.87}}], "lowest_form_over_the_lowest_state_of_As_here_eV": {"r²SCAN": 0.67, "PBEsol": 0.98, "RPBE": 0.69}, "main_hops": [{"hop": 1, "between_forms": ["D", "B"], "atoms_that_move_A": [["Ir", 2.68], ["As", 1.37]], "As_at_the_top": {"height_A": 0.68, "neighbours_A": {"Ir": [2.41, 2.48, 2.59, 2.6, 2.77, 2.89, 2.97, 2.99, 3.05]}, "next_atom_beyond_those_A": 3.13, "Voronoi_volume_A3": 16.2, "Bader_charge_e": 0.43}, "top_over_its_two_ends_eV": {"r²SCAN": [1.12, 1.75]}, "top_over_the_lowest_form_eV": {"r²SCAN": 1.9}}, {"hop": 2, "between_forms": ["one that isn't listed", "C"], "atoms_that_move_A": [["Ir", 2.94], ["As", 1.06]], "As_at_the_top": {"height_A": 1.25, "neighbours_A": {"Ir": [2.32, 2.45, 2.46, 2.47, 2.51, 2.58, 2.79, 2.84, 2.9, 3.09]}, "next_atom_beyond_those_A": 3.42, "Voronoi_volume_A3": 13.7, "Bader_charge_e": 0.4}, "top_over_the_lowest_form_eV": {"r²SCAN": 2.45}}, {"hop": 3, "between_forms": ["E", "one that isn't listed"], "atoms_that_move_A": [["Ir", 2.62], ["As", 2.23]], "As_at_the_top": {"height_A": 0.27, "neighbours_A": {"Ir": [2.33, 2.46, 2.47, 2.53, 2.6, 2.66, 2.81, 2.96, 2.98, 3.06, 3.08]}, "next_atom_beyond_those_A": 3.47, "Voronoi_volume_A3": 14.3, "Bader_charge_e": 0.4}, "top_over_the_lowest_form_eV": {"r²SCAN": 2.47}}, {"hop": 4, "between_forms": ["C", "E"], "atoms_that_move_A": [["Ir", 2.7], ["Ir", 2.57], ["As", 1.6]], "As_at_the_top": {"height_A": 0.32, "neighbours_A": {"Ir": [2.31, 2.47, 2.47, 2.56, 2.63, 2.64, 2.76, 2.81, 2.85, 2.97, 3.09]}, "next_atom_beyond_those_A": 3.53, "Voronoi_volume_A3": 13.8, "Bader_charge_e": 0.38}, "top_over_its_two_ends_eV": {"r²SCAN": [2.0, 1.62]}, "top_over_the_lowest_form_eV": {"r²SCAN": 2.5}}], "lowest_route_along_[1-10]": {"hops_in_a_repeat": 5, "repeat_A": {"[1-10]": 2.72, "[33-2]": 0.0}, "highest_hop": 1, "migration_barrier_eV": {"r²SCAN": 1.9, "PBEsol": 1.85, "RPBE": 1.68}}, "lowest_route_along_[33-2]": {"hops_in_a_repeat": 9, "repeat_A": {"[1-10]": 1.36, "[33-2]": 4.51}, "highest_hop": 4, "migration_barrier_eV": {"r²SCAN": 2.5, "PBEsol": 2.58, "RPBE": 2.33}}}, {"defect": "As as an interstitial, or on a site beside an interstitial Ir atom", "not_calculated": "The learned potential put this defect's forms, and any routes that it found, over 1 eV above another's."}], "result": {"in the perfect crystal": {"carried_in_r²SCAN_by": "As in place of Ir, with one Ir vacancy", "activation_energy_eV": {"r²SCAN": 2.98, "PBEsol": 3.43, "RPBE": 2.88}}, "along [1-10]": {"carried_in_r²SCAN_by": "As in place of Ir, with one Ir vacancy", "activation_energy_eV": {"r²SCAN": 2.56, "PBEsol": 2.83, "RPBE": 2.37}}, "along [33-2]": {"carried_in_r²SCAN_by": "As in place of Ir, with one Ir vacancy", "activation_energy_eV": {"r²SCAN": 3.17, "PBEsol": 3.56, "RPBE": 3.02}}, "segregation_energy_eV_negative_if_bound": {"r²SCAN": -0.85, "PBEsol": -0.83, "RPBE": -0.76}, "easiest_top_over_the_lowest_state_in_the_perfect_crystal_eV": {"r²SCAN": 1.71, "PBEsol": 2.0, "RPBE": 1.61}, "easiest_direction_less_the_perfect_crystal_eV": {"r²SCAN": -0.42, "PBEsol": -0.6, "RPBE": -0.51}, "agreement": "The methods agree on the sign. In r²SCAN, PBEsol and RPBE the activation energy is lower along the boundary. They span 0.18 eV, or 30% of the largest.", "with_the_segregation_energy_counted": {"about": "That difference plus the segregation energy is the change in the activation energy of the flux of As, while it's dilute and in equilibrium with the perfect crystal. A strongly bound one soon fills its sites, and then gains less.", "easiest_direction_less_the_perfect_crystal_eV": {"r²SCAN": -1.27, "PBEsol": -1.43, "RPBE": -1.27}, "agreement": "The methods agree on the sign. In r²SCAN, PBEsol and RPBE that flux has a lower activation energy along the boundary. They span 0.16 eV, or 11% of the largest."}, "log10_rates": {"about": "The common logarithm of (kT/h) exp(−E/kT), per second, with that activation energy as E. The prefactor is assumed, and entropies and correlation are left out, so it may be off by a few powers of ten.", "at_100_C": {"easiest direction": {"r²SCAN": -21.7, "PBEsol": -25.3, "RPBE": -19.1, "spread": 6.2}, "perfect crystal": {"r²SCAN": -27.4, "PBEsol": -33.4, "RPBE": -26.0, "spread": 7.4}}, "at_400_C": {"easiest direction": {"r²SCAN": -6.0, "PBEsol": -8.0, "RPBE": -4.6, "spread": 3.4}, "perfect crystal": {"r²SCAN": -9.2, "PBEsol": -12.5, "RPBE": -8.4, "spread": 4.1}}}}, "structures": {"of": "As in place of Ir, with one Ir vacancy, at the boundary, relaxed in r²SCAN", "cell_A": [[9.5158, -4.5086, 0.0], [0.0, 9.0173, 0.0], [0.0, 0.0, 25.7641]], "boundary_at_z_A": 12.88, "symbols": "Ir Ir Ir Ir Ir Ir Ir Ir Ir Ir Ir Ir Ir Ir Ir Ir Ir Ir Ir Ir Ir Ir Ir Ir Ir Ir Ir Ir Ir Ir Ir Ir Ir Ir Ir Ir Ir Ir Ir Ir Ir Ir Ir Ir Ir Ir Ir Ir Ir Ir Ir Ir Ir Ir Ir Ir Ir Ir Ir Ir Ir Ir Ir Ir Ir Ir Ir Ir Ir Ir Ir Ir Ir Ir Ir Ir Ir Ir Ir Ir Ir Ir Ir Ir Ir Ir Ir Ir Ir Ir Ir Ir Ir Ir Ir Ir Ir Ir Ir Ir Ir Ir Ir Ir Ir Ir Ir Ir Ir Ir Ir Ir Ir Ir Ir Ir Ir Ir Ir Ir Ir Ir Ir Ir Ir Ir Ir Ir Ir Ir Ir Ir Ir Ir Ir Ir Ir Ir Ir Ir Ir Ir Ir Ir Ir Ir Ir Ir Ir Ir Ir Ir As", "lowest_form_A": [[0.68, 2.23, 0.0], [2.04, 0.2, 1.29], [2.04, 0.2, 24.47], [2.04, 6.74, 0.0], [3.4, 4.71, 1.29], [3.4, 4.71, 24.47], [3.4, 2.23, 0.0], [4.76, 0.2, 1.29], [4.76, 0.2, 24.47], [4.76, 6.74, 0.0], [6.12, 4.71, 1.29], [6.12, 4.71, 24.47], [6.12, 2.23, 0.0], [7.48, 0.2, 1.29], [7.48, 0.2, 24.47], [7.48, 6.74, 0.0], [8.84, 4.71, 1.29], [8.84, 4.71, 24.47], [8.84, 2.23, 0.0], [10.2, 0.2, 1.29], [10.2, 0.2, 24.47], [2.04, 2.67, 2.35], [0.68, 0.62, 3.56], [3.4, 3.07, 4.7], [2.04, 1.03, 5.87], [2.04, 3.49, 7.04], [0.69, 1.44, 8.2], [3.4, 3.89, 9.39], [2.04, 1.86, 10.54], [3.4, 2.19, 12.86], [2.03, 4.31, 14.04], [2.03, 1.84, 15.2], [3.4, 3.88, 16.4], [0.68, 1.43, 17.57], [2.05, 3.48, 18.72], [2.04, 1.02, 19.89], [3.4, 3.07, 21.06], [0.68, 0.62, 22.2], [2.04, 2.67, 23.42], [3.4, 7.18, 2.35], [2.04, 5.13, 3.56], [4.76, 7.58, 4.7], [3.4, 5.54, 5.88], [3.4, 7.99, 7.02], [2.03, 5.96, 8.23], [4.76, 8.41, 9.33], [3.4, 6.37, 10.53], [3.4, 8.83, 11.59], [4.78, 6.82, 12.89], [3.4, 8.8, 14.18], [3.4, 6.34, 15.2], [4.76, 8.39, 16.43], [2.04, 5.94, 17.56], [3.4, 7.98, 18.74], [3.4, 5.53, 19.89], [4.76, 7.58, 21.06], [2.04, 5.12, 22.2], [3.4, 7.18, 23.42], [4.76, 2.67, 2.35], [3.4, 0.62, 3.56], [6.11, 3.08, 4.71], [4.76, 1.03, 5.87], [4.76, 3.49, 7.04], [3.4, 1.46, 8.2], [6.1, 3.9, 9.35], [4.75, 1.86, 10.53], [4.77, 4.31, 14.04], [6.14, 2.27, 12.86], [4.76, 1.84, 15.2], [6.12, 3.88, 16.42], [3.4, 1.43, 17.56], [4.75, 3.48, 18.72], [4.76, 1.02, 19.89], [6.12, 3.07, 21.06], [3.4, 0.62, 22.2], [4.76, 2.67, 23.42], [6.12, 7.18, 2.35], [4.76, 5.13, 3.56], [7.48, 7.58, 4.72], [6.12, 5.54, 5.88], [6.12, 8.0, 7.02], [4.77, 5.95, 8.23], [7.48, 8.41, 9.33], [6.13, 6.34, 10.54], [6.11, 8.83, 11.59], [7.47, 6.76, 12.86], [6.13, 8.8, 14.17], [6.12, 6.33, 15.21], [7.48, 8.39, 16.43], [4.76, 5.94, 17.56], [6.12, 7.98, 18.74], [6.12, 5.53, 19.89], [7.48, 7.58, 21.06], [4.76, 5.12, 22.2], [6.12, 7.18, 23.42], [7.48, 2.67, 2.35], [6.12, 0.62, 3.56], [8.83, 3.08, 4.72], [7.47, 1.03, 5.87], [7.47, 3.49, 7.03], [6.11, 1.44, 8.2], [8.84, 3.9, 9.33], [7.46, 1.87, 10.55], [7.46, 4.31, 11.58], [8.85, 2.25, 12.86], [7.47, 4.29, 14.15], [7.47, 1.83, 15.22], [8.84, 3.88, 16.43], [6.12, 1.43, 17.57], [7.48, 3.48, 18.73], [7.48, 1.02, 19.89], [8.83, 3.07, 21.06], [6.12, 0.62, 22.2], [7.48, 2.67, 23.42], [8.84, 7.18, 2.35], [7.48, 5.13, 3.56], [10.2, 7.58, 4.71], [8.84, 5.54, 5.87], [8.84, 8.0, 7.03], [7.48, 5.94, 8.2], [10.21, 8.41, 9.35], [8.86, 6.38, 10.55], [8.85, 8.82, 11.58], [10.17, 6.78, 12.86], [8.85, 8.79, 14.15], [8.84, 6.34, 15.22], [10.2, 8.39, 16.42], [7.48, 5.94, 17.57], [8.84, 7.98, 18.74], [8.84, 5.53, 19.89], [10.2, 7.58, 21.06], [7.48, 5.12, 22.2], [8.84, 7.18, 23.42], [10.19, 2.67, 2.35], [8.84, 0.62, 3.56], [11.56, 3.07, 4.7], [10.2, 1.03, 5.88], [10.19, 3.49, 7.02], [8.83, 1.43, 8.2], [11.56, 3.9, 9.33], [10.18, 1.84, 10.54], [10.2, 4.32, 11.59], [11.54, 2.31, 12.88], [10.19, 4.29, 14.17], [10.2, 1.82, 15.21], [11.56, 3.88, 16.43], [8.84, 1.43, 17.56], [10.2, 3.48, 18.74], [10.2, 1.02, 19.89], [11.56, 3.07, 21.06], [8.84, 0.62, 22.2], [10.2, 2.67, 23.42], [3.4, 4.48, 12.0]], "top_of_the_easiest_route_A": [[0.68, 2.23, 0.0], [2.04, 0.2, 1.29], [2.04, 0.2, 24.47], [2.04, 6.74, 0.0], [3.4, 4.71, 1.29], [3.4, 4.71, 24.47], [3.4, 2.23, 0.0], [4.76, 0.2, 1.29], [4.76, 0.2, 24.47], [4.76, 6.74, 0.0], [6.12, 4.71, 1.29], [6.12, 4.71, 24.47], [6.12, 2.23, 0.0], [7.48, 0.2, 1.29], [7.48, 0.2, 24.47], [7.48, 6.74, 0.0], [8.84, 4.71, 1.29], [8.84, 4.71, 24.47], [8.84, 2.23, 0.0], [10.2, 0.2, 1.29], [10.2, 0.2, 24.47], [2.04, 2.66, 2.35], [0.68, 0.61, 3.56], [3.4, 3.06, 4.7], [2.04, 1.01, 5.87], [2.05, 3.46, 7.04], [0.69, 1.41, 8.19], [3.41, 3.86, 9.35], [2.05, 1.82, 10.55], [3.45, 2.09, 12.83], [3.58, 4.47, 13.88], [2.05, 1.91, 15.2], [3.38, 3.93, 16.43], [0.68, 1.48, 17.58], [2.04, 3.52, 18.73], [2.04, 1.05, 19.9], [3.4, 3.08, 21.07], [0.68, 0.63, 22.2], [2.04, 2.68, 23.42], [3.4, 7.17, 2.35], [2.04, 5.12, 3.56], [4.76, 7.56, 4.7], [3.4, 5.51, 5.87], [3.41, 7.96, 7.02], [2.05, 5.92, 8.22], [4.76, 8.36, 9.33], [3.41, 6.29, 10.53], [3.41, 8.74, 11.59], [4.75, 6.71, 12.9], [3.4, 8.85, 14.18], [3.38, 6.46, 15.35], [4.75, 8.45, 16.44], [2.02, 5.99, 17.56], [3.4, 8.02, 18.75], [3.4, 5.55, 19.9], [4.76, 7.59, 21.07], [2.04, 5.14, 22.2], [3.4, 7.18, 23.42], [4.76, 2.66, 2.34], [3.4, 0.61, 3.56], [6.11, 3.06, 4.71], [4.76, 1.0, 5.87], [4.77, 3.46, 7.02], [3.4, 1.41, 8.19], [6.13, 3.85, 9.32], [4.76, 1.81, 10.53], [4.79, 4.24, 11.63], [6.14, 2.26, 12.88], [4.73, 1.96, 15.18], [6.1, 3.92, 16.42], [3.4, 1.49, 17.58], [4.76, 3.51, 18.74], [4.75, 1.05, 19.9], [6.11, 3.09, 21.06], [3.4, 0.63, 22.21], [4.76, 2.68, 23.42], [6.12, 7.17, 2.35], [4.76, 5.12, 3.56], [7.49, 7.56, 4.71], [6.12, 5.51, 5.87], [6.12, 7.96, 7.02], [4.76, 5.91, 8.2], [7.48, 8.37, 9.34], [6.12, 6.31, 10.55], [6.12, 8.77, 11.6], [7.46, 6.75, 12.91], [6.1, 8.84, 14.17], [6.11, 6.35, 15.22], [7.46, 8.42, 16.43], [4.77, 5.98, 17.57], [6.12, 8.02, 18.75], [6.11, 5.55, 19.9], [7.48, 7.6, 21.06], [4.76, 5.14, 22.2], [6.12, 7.18, 23.42], [7.48, 2.67, 2.35], [6.12, 0.61, 3.56], [8.84, 3.06, 4.7], [7.48, 1.0, 5.87], [7.49, 3.45, 7.01], [6.12, 1.39, 8.2], [8.85, 3.86, 9.34], [7.48, 1.81, 10.54], [7.47, 4.26, 11.61], [8.85, 2.24, 12.9], [7.45, 4.32, 14.18], [7.45, 1.87, 15.22], [8.83, 3.91, 16.43], [6.11, 1.47, 17.57], [7.47, 3.51, 18.74], [7.47, 1.04, 19.9], [8.83, 3.09, 21.05], [6.12, 0.63, 22.21], [7.48, 2.68, 23.42], [8.84, 7.17, 2.34], [7.48, 5.12, 3.56], [10.2, 7.56, 4.7], [8.84, 5.52, 5.86], [8.84, 7.97, 7.02], [7.49, 5.9, 8.2], [10.21, 8.36, 9.32], [8.86, 6.33, 10.54], [8.84, 8.78, 11.6], [10.15, 6.74, 12.9], [8.84, 8.83, 14.19], [8.85, 6.38, 15.23], [10.2, 8.43, 16.42], [7.48, 5.96, 17.57], [8.83, 8.02, 18.74], [8.84, 5.56, 19.9], [10.2, 7.6, 21.06], [7.48, 5.14, 22.21], [8.84, 7.19, 23.42], [10.2, 2.66, 2.35], [8.84, 0.61, 3.56], [11.56, 3.06, 4.7], [10.2, 1.0, 5.88], [10.2, 3.46, 7.02], [8.84, 1.41, 8.2], [11.56, 3.86, 9.34], [10.2, 1.81, 10.53], [10.2, 4.26, 11.6], [11.57, 2.24, 12.91], [10.2, 4.33, 14.18], [10.18, 1.85, 15.23], [11.54, 3.95, 16.45], [8.82, 1.45, 17.57], [10.19, 3.51, 18.75], [10.19, 1.04, 19.9], [11.55, 3.09, 21.07], [8.83, 0.63, 22.21], [10.19, 2.68, 23.42], [1.85, 4.27, 12.2]]}, "notes_on_the_results": {"doubts": ["For As in place of Ir, with one Ir vacancy, at the boundary: its highest hop along [33-2] moves 3 atoms at once, by 6.9 Å in all, in a cell only 9.0 Å wide, so its barrier may depend on that width."]}, "run_times": ["search for forms and paths on the learned potential PET-MAD, 16 runs (107 to 154 atoms): 2 to 1,245 s each on 8 vCPUs (AMD EPYC, Intel Xeon).", "search for forms and paths on the learned potential PET-MAD, 2 runs (153 to 155 atoms): 2,356 to 2,718 s each on 16 vCPUs (AMD EPYC, Intel Xeon).", "force constants on the learned potential PET-MAD, from which DFT's optimiser starts, 9 runs (153 to 154 atoms): 39 to 185 s each on 8 vCPUs (AMD EPYC, Intel Xeon).", "r²SCAN relaxations of forms, paths and saddles in the DFT code, 12 runs (153 to 154 atoms): 13 to 150 s each on one H100.", "r²SCAN single point, with a search for lower electronic states, in the DFT code, 14 runs (107 to 154 atoms): 45 to 85 s each on one H100.", "PBEsol stresses of the perfect crystal, for its lattice, in the DFT code (1 atoms): 5 s on 16 vCPUs (AMD EPYC).", "PBEsol single point, with a search for lower electronic states, in the DFT code, 5 runs (153 to 154 atoms): 29 to 36 s each on one H100.", "RPBE stresses of the perfect crystal, for its lattice, in the DFT code (1 atoms): 5 s on 16 vCPUs (AMD EPYC).", "RPBE single point, with a search for lower electronic states, in the DFT code, 5 runs (153 to 154 atoms): 27 to 31 s each on one H100.", "r²SCAN single point, with a search for lower electronic states, in the DFT code, 2 runs (108 to 154 atoms): 49 to 67 s each on one H200.", "PBEsol single point, with a search for lower electronic states, in the DFT code (154 atoms): 23 s on one H200.", "RPBE single point, with a search for lower electronic states, in the DFT code (154 atoms): 34 s on one H200.", "r²SCAN relaxations of forms, paths and saddles in the DFT code, 4 runs (107 to 108 atoms): 446 to 1,678 s each on 8 vCPUs (AMD EPYC 9755).", "PBEsol single point, with a search for lower electronic states, in the DFT code, 4 runs (107 to 108 atoms): 218 to 303 s each on 8 vCPUs (AMD EPYC, AMD EPYC 9755).", "RPBE single point, with a search for lower electronic states, in the DFT code, 4 runs (107 to 108 atoms): 258 to 342 s each on 8 vCPUs (AMD EPYC, AMD EPYC 9755)."]}